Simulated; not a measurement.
{"property": "local vibrational modes of a defect", "host": "β-Ga₂O₃", "formula": "Ga2O3", "defect": "C on a site of O paired with Ge on a site of Ga", "symbol": "C_O–Ge_Ga", "charge": "0", "space_group_of_the_host": "C2/m", "series": ["Local modes of C on a site of O paired with another defect, in β-Ga₂O₃", "Local modes of C_O–Ge_Ga in β-Ga₂O₃, by charge", "Local modes of C_O–Ge_Ga(0) across hosts"], "method": "Every value is calculated by DFT, and not measured, in the plane-wave PAW program VASP 6.6.1, and is in the meta-GGA r²SCAN unless it's under another method's name. The cell has 80 sites, on the lattice of r²SCAN in our DFT code, with one mean-value k-point, a cutoff of 500 eV and the PAW files C_GW_new, Ga_d_GW, Ge_d and O_GW_new. Each run began with a rough one in PBEsol. The form and spin that it starts from were the lowest at this charge in HSE06, in a search of many sites, shapes and spins in our DFT code, on an earlier build, in which this charge is stable for some Fermi levels. That leaves out states whose carrier spreads into the host's bands. Such a search misses a lower form in about 4% of cases. r²SCAN relaxed that start, and moved the light atom (C#1) by ±0.02 Å along three axes. The other force constants began as the perfect supercell's in r²SCAN, with guessed springs for new bonds. Those that a local mode needs were then calculated, by further moves along it, until at least 95% of it lay along calculated moves. That analysis is by our own code. To compare methods, the screened hybrid HSE06 and the GGAs PBEsol and RPBE were each set to relax the defect in that cell, and to move it there along the highest of those modes, up to three (only the highest of a degenerate set), allowing for a small change in their shape. All keep that one lattice. Each method's own would change its values. There is no dispersion term, spin–orbit coupling, temperature or zero-point expansion of the lattice.", "lab_check": "For modes of heavier atoms, r²SCAN passed a check against 45 measured lines in semiconductors, with none in an oxide. It found no mode for one. Its harmonic values of the rest were 2.0% off on average and 9% at worst, and its changes between defects in one host were 8% off, with the right sign in 269 of the 270 that were over 3%. HSE06 was about 2% off, and PBEsol and RPBE 3 to 4% too low. Over both H and heavier atoms, 45 isotope shifts were 4.6% off. Most of the measured lines were read in abstracts, reviews and tables, and no mode in a gap of the host's bands was among them.", "known_error": "In 95 defects in oxides, nitrides and other crystals with wide gaps, a cell of about twice this size changed local modes by 0.5% on average and 2.6% at most, but for one that relaxed otherwise. A 2×2×2 k-mesh changed those of about 120 defects by 0.2% on average and 3% at most. Harder PAW files at 950 eV changed 115 defects' modes by 0.5% on average and 7% at most. Moving every atom changed three defects' by at most 0.2%. A mode near a band's edge can count as local in one cell and not in another, and one can be missed if it's weakly localised, above all in a gap, or if it lies mostly on a displaced neighbour. Under 1,000 cm⁻¹ HSE06's values, which come from its forces, are now and then rough. ", "definitions": "A local mode here lies outside the perfect crystal's phonon bands (over 1% above their top, or in a gap and 2.5% clear of them), and has at least 30% of its kinetic energy on the light atoms and their neighbours. The defect's other atoms may have modes of their own, which are given apart, and only where they were calculated and lie over 2% above the bands. The point group is that of the atoms within about 3 Å of the defect, to 0.05 Å. Modes that it makes degenerate are given as one, at their mean, since the cell's shape and its k-points can split them, and can lower the point group too. Wavenumbers are harmonic unless they're called anharmonic, and are for each element's commonest isotope. Whether a mode shows in infrared absorption or Raman scattering isn't calculated. A light atom's force constants and own wavenumbers are with every other atom held, along its three principal axes, and aren't lines of a spectrum. Its quartiles are those of the wavenumbers among which its kinetic energy along that axis is shared once all atoms move. Inside the host's bands these are rough, since they rest mostly on the perfect crystal's force constants, and are no sharp lines. A small v is a vacancy.", "structure_in_r²SCAN": {"shape": "One C lies on a 3-fold site of O, with 1 Ge at 1.83 Å and 2 Ga at 1.89 to 1.93 Å. One Ge lies on a 4-fold site of Ga, with 3 O at 1.79 to 1.82 Å and 1 C at 1.83 Å. Those two atoms are 1.83 Å apart.", "point_group": "C1", "atoms_Å": {"C#1": "0.000 0.000 0.000", "Ge#2": "-1.007 -1.498 -0.296", "Ga#3": "-1.039 1.549 -0.300", "Ga#4": "1.910 0.018 0.276"}, "largest_force_left_eV/Å": 0.007}, "electrons_in_r²SCAN": {"net_spin_μB": 1, "moments_in_the_atoms'_spheres_μB": {"C#1": 0.48}, "least_gap_within_one_spin_at_the_k_point_eV": 2.68, "energies_of_other_net_spins_above_it_unrelaxed_eV": {"3 μB": 3.59}}, "top_of_the_host's_phonon_bands_in_r²SCAN": "809 cm⁻¹, from the force constants of a perfect cell of 170 sites. Those lack the long-range field of the longest longitudinal optical waves, which may lie higher, or in a gap. Without that field a gap among the optical bands can also close, and a mode in it then isn't listed.", "local_modes": [{"r²SCAN_wavenumber_cm⁻¹": 907, "degeneracy": 1, "lies": "12% above the host's phonon bands", "motion": "It mainly stretches Ge#2–C#1.", "shares_of_its_kinetic_energy": {"C#1": 0.9, "Ge#2": 0.06}, "moves_for_a_longest_of_1": {"C#1": "0.72 0.68 0.16", "Ge#2": "-0.06 -0.08 -0.02", "Ga#4": "-0.05 0.00 -0.01"}, "changes_of_bonds_with_those_moves": {"C#1–Ge#2": 1.08, "C#1–Ga#3": -0.15, "C#1–Ga#4": -0.79}, "isotopes_in_r²SCAN": [{"change": "¹³C in place of ¹²C at C#1", "wavenumber_cm⁻¹": 875, "shift_cm⁻¹": -31.9}], "by_method_cm⁻¹": {"r²SCAN": 907, "HSE06": 912, "PBEsol": 885, "RPBE": 900}, "methods'_range_as_%_of_their_mean": 3.0}, {"r²SCAN_wavenumber_cm⁻¹": 855, "degeneracy": 1, "lies": "6% above the host's phonon bands, but so near them that the longest longitudinal optical waves, which the cell lacks, may reach it", "shares_of_its_kinetic_energy": {"C#1": 0.88, "Ga#3": 0.05}, "moves_for_a_longest_of_1": {"C#1": "0.67 -0.73 0.13", "Ga#3": "-0.05 0.08 -0.02", "Ga#4": "-0.06 0.00 -0.01"}, "changes_of_bonds_with_those_moves": {"C#1–Ge#2": -0.23, "C#1–Ga#3": 1.08, "C#1–Ga#4": -0.73}, "isotopes_in_r²SCAN": [{"change": "¹³C in place of ¹²C at C#1", "wavenumber_cm⁻¹": 825, "shift_cm⁻¹": -29.4}], "by_method_cm⁻¹": {"r²SCAN": 855, "HSE06": 855, "PBEsol": 834, "RPBE": 847}, "methods'_range_as_%_of_their_mean": 2.5}], "light_atoms_in_r²SCAN": [{"atom": "C#1", "neighbours_Å": {"Ge#2": 1.83, "Ga#3": 1.889, "Ga#4": 1.93}, "principal_axes": [{"axis": "-0.73 -0.66 -0.16", "force_constant_eV/Å²": 33.1, "own_wavenumber_cm⁻¹": 866, "quartiles_cm⁻¹": [910, 910, 910]}, {"axis": "0.65 -0.75 0.13", "force_constant_eV/Å²": 29.3, "own_wavenumber_cm⁻¹": 815, "quartiles_cm⁻¹": [850, 850, 850]}, {"axis": "-0.20 -0.01 0.98", "force_constant_eV/Å²": 5.68, "own_wavenumber_cm⁻¹": 359, "quartiles_cm⁻¹": [280, 340, 410]}]}], "bonds_by_method_Å": {"C#1–Ge#2": {"r²SCAN": 1.83, "HSE06": 1.83, "PBEsol": 1.833, "RPBE": 1.831}}, "host_crystal": {"primitive_cell_Å": ["0.0000 3.0398 0.0000", "-1.3888 0.0000 5.6410", "6.1283 -1.5199 0.0022"], "supercell_matrices": {"80 sites": [[-1, 1, -1], [2, 0, -1], [-3, -1, -1]]}}, "run_times": ["r²SCAN relaxation, force constants and local modes, in VASP, in the small cell (80 atoms): 2,184 s on 16 vCPUs (AMD EPYC).", "HSE06 relaxation and displacements, in VASP, in the small cell (80 atoms): 6,373 s on 32 vCPUs (AMD EPYC).", "PBEsol relaxation and displacements, in VASP, in the small cell (80 atoms): 909 s on 16 vCPUs (Intel Xeon).", "RPBE relaxation and displacements, in VASP, in the small cell (80 atoms): 795 s on 16 vCPUs (Intel Xeon).", "r²SCAN single point at another spin, in VASP, in the small cell (80 atoms): 308 s on 16 vCPUs (Intel Xeon)."]}